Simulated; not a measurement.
{"material": "Imma Ca₃GeO(110) on P6₃/mmc WSe₂(0001)", "family": "junctions of semiconductors and insulators", "design": {"substrate": "WSe2", "film": "Ca3GeO", "fit": 1}, "method": "One abrupt interface between two stoichiometric slabs in vacuum, at 0 K, with the film strained to the substrate. Indices are on the axes of each space group's standard setting. Each crystal was relaxed beforehand in r²SCAN+rVV10 in VASP. The learned potential PET-MAD ranked its faces and endings, and with D3 chose the arrangement, and but for magnetic metals and some other magnets set the film's thinning and inner displacements and each slab's far face, which DFT holds as they are. r²SCAN+rVV10 in our DFT code (PAW, 480 eV, dipole correction) relaxed up to 6 Å on each side of the interface, and the same atoms of each slab alone, for up to three pairs of endings. The values are those of the pair with the highest work of separation less the cost of its two cuts, which is the potential's less what the bare slabs gain in DFT. Band edges are those of the unstrained bulk crystals in HSE06, plus any spin–orbit shift from r²SCAN in VASP, lined up by the atoms' potentials in each slab's middle, and followed to the interface along any field there.", "check_against_measurements": {"summary": "The valence offsets were compared with published measurements on 103 pairs, whatever face was measured, and the conduction offsets on 40, many of them derived from measured gaps. They were 0.91 and 0.93 eV off (root mean square). Half of the valence offsets were within 0.38 eV, but 19 missed by over 1 eV, and the worst by 3.9 eV. Sorted afterwards, those with a face that is said to be made neutral by a partly filled plane, or with a warning of a field, did no better than predicting no change, and those with a gap of over 6 eV were about 1.2 eV off. The work and the dipole are unchecked. About a fifth of the library was added after this comparison: most of its magnets, ordered alloys and semimetals, every crystal of over 24 atoms, and those with Pr, Nd or a noble gas.", "properties": {"valence offset": {"bar": "missed, with a mean error in a change of 0.92 eV, against a bar of 0.35 and 1.76 for predicting no change", "least_change_taken_as_resolved": "0.95 eV"}, "conduction offset": {"bar": "missed, with a mean error in a change of 0.70 eV, against a bar of 0.35 and 1.42 for predicting no change", "least_change_taken_as_resolved": "0.95 eV"}}}, "known_limit": "Our DFT code often warns that a k-mesh, which is shifted off Γ, lacks the crystal's symmetry. For 107 bulk crystals with that warning, the HSE06 gaps were within 0.1 eV of VASP's. Its effect on the slabs is untested.", "warnings": ["Nothing tests how far the two crystals would react in time, or whether this interface could be grown. Other faces, endings or oxygen contents can give very different values."], "caution": "Some of these results are doubtful; see the notes after them.", "substrate": {"formula": "WSe2", "space_group": "P6_3/mmc", "lattice_lengths_A": [3.299, 3.299, 13.083], "face": "(0001)", "cells_in_the_ending": 1, "outer_planes_before_relaxing": "Se, W at 1.7 Å", "on_the_relaxed_bare_face": "each element's outermost atom lies at a depth of 0.0 Å for Se and 1.7 Å for W", "hse06_gap_eV": 1.42, "r2scan_rvv10_gap_without_spin_orbit_coupling_eV": 1.12, "spin_orbit_coupling_included": true, "bare_ionisation_energy_eV": 5.12, "bare_electron_affinity_eV": 3.7}, "film": {"formula": "Ca3GeO", "space_group": "Imma", "lattice_lengths_A": [6.639, 9.387, 6.67], "face": "(110)", "cells_in_the_ending": 2, "outer_planes_before_relaxing": "Ca₃Ge, O₂ at 1.4 Å, Ca₆Ge₂ at 2.7 Å", "on_the_relaxed_bare_face": "each element's outermost atom lies at a depth of 0.0 Å for Ca, 0.1 Å for Ge and 1.3 Å for O", "note": "The lattice lengths are the unstrained crystal's, and the bare levels the strained film's.", "hse06_gap_eV": 0.61, "r2scan_rvv10_gap_without_spin_orbit_coupling_eV": 0.4, "spin_orbit_coupling_included": true, "bare_ionisation_energy_eV": 2.65, "bare_electron_affinity_eV": 2.04}, "fit": "2 cells of Ca₃GeO(110) on 8 of WSe₂(0001), with [001] along [11-20], in 75.4 Å² and 186 atoms; the film is strained by −0.6% and −1.1% in the plane and +0.6% along its normal", "values": {"valence_offset_eV": 1.29, "conduction_offset_eV": 0.48, "work_of_separation_J_per_m2": 0.56, "shortest_distance_across_A": 3.07, "interface_dipole_eV": -1.18, "alignment": "staggered (type II), with the lower conduction edge in WSe₂ and the higher valence edge in Ca₃GeO"}, "standard_errors": {"valence_offset_eV": 0.2, "conduction_offset_eV": 0.2, "interface_dipole_eV": 0.2}, "definitions": {"valence_offset_eV": "The film's valence edge less the substrate's.", "conduction_offset_eV": "The film's conduction edge less the substrate's.", "work_of_separation_J_per_m2": "The energy to part the interface into two relaxed slabs, with the film still strained.", "shortest_distance_across_A": "The shortest distance between an atom of the substrate and one of the film.", "interface_dipole_eV": "How far joining raises the film's levels against the substrate's, from where a common vacuum level puts them.", "standard_errors": "Rough allowances for tied endings, a field in a slab, charge in r²SCAN's bands or a semimetal's gap on the k-mesh. They aren't statistical, and leave out the method's own error."}, "search": ["the learned potential PET-MAD, with D3's dispersion, relaxed 32 placings of 2 pairs of endings, and has a work of separation of 0.78 J/m² for this one", "WSe₂ ends, before relaxing and in one cell of its face, in Se, W at 1.7 Å", "Ca₃GeO(110) is made neutral by a partly filled outer plane, and ends, before relaxing and in 2 cells of its face, in Ca₃Ge, O₂ at 1.4 Å, Ca₆Ge₂ at 2.7 Å"], "other_endings": ["in the same DFT with Ca₃GeO ending in O, Ca₆Ge₂ at 1.4 Å, O₂ at 2.7 Å, which ranks 0.10 J/m² behind: valence offset +1.23 eV, conduction offset +0.42 eV, dipole −0.51 eV and work of separation 0.56 J/m², with a bare ionisation energy of 3.38 eV for Ca₃GeO and O–Se nearest across (its joined cell's furthest atom, of O, moved 0.62 Å; less sure, for charge in r²SCAN's own bands)"], "bonding": "shortest distance across 3.07 Å (Ca–Se, the film's atom first); contacts within 1.17 times their covalent radii and 0.7 Å of both atoms' shortest: Ca–Se 9.3 per nm² at 3.07–3.26 Å", "structure": {"cell_A": [[6.599, 0.0, 0.0], [0.0, 11.429, 0.0], [0.0, 0.0, 64.0]], "symbols": "Se W Se Se W Se Se W Se Se W Se Se W Se Se W Se Se W Se Se W Se Se W Se Se W Se Se W Se Se W Se Se W Se Se W Se Se W Se Se W Se Se W Se Se W Se Se W Se Se W Se Se W Se Se W Se Se W Se Se W Se Se W Se Se W Se Se W Se Se W Se Se W Se Se W Se Se W Se Se W Se Ca Ge Ca Ca O O Ca Ca Ca Ge Ca Ge Ca Ca O O Ca Ca Ca Ge Ca Ge Ca Ca O O Ca Ca Ca Ge Ca Ge Ca Ca O O Ca Ca Ca Ge Ca Ge Ca Ca O O Ca Ca Ca Ge Ca Ge Ca Ca O O Ca Ca Ca Ge Ca Ge Ca Ca O O Ca Ca Ca Ge Ca Ge Ca Ca O O Ca Ca Ca Ge Ca Ge Ca Ca O O Ca Ca Ge Ca", "substrate_atoms": 96, "positions_from_the_learned_potential_A": [[1.66, 0.95, 6.99], [0.0, 1.9, 8.65], [1.65, 0.95, 10.31], [6.6, 1.9, 13.63], [1.65, 0.95, 15.29], [6.6, 1.9, 16.96], [1.65, 0.95, 20.17], [6.6, 1.9, 21.84], [1.65, 0.95, 23.5], [6.59, 1.94, 26.82], [1.65, 0.97, 28.47], [0.01, 1.93, 30.13], [4.96, 0.95, 6.99], [3.3, 1.9, 8.65], [4.95, 0.95, 10.31], [3.3, 1.9, 13.63], [4.95, 0.95, 15.29], [3.3, 1.9, 16.96], [4.95, 0.95, 20.17], [3.3, 1.9, 21.84], [4.95, 0.95, 23.5], [3.29, 1.94, 26.8], [4.92, 1.0, 28.49], [3.28, 1.94, 30.16], [3.31, 3.8, 6.99], [1.65, 4.76, 8.65], [3.3, 3.8, 10.31], [1.65, 4.76, 13.63], [3.3, 3.81, 15.29], [1.65, 4.76, 16.96], [3.3, 3.81, 20.17], [1.65, 4.76, 21.84], [3.3, 3.81, 23.5], [1.64, 4.8, 26.83], [3.29, 3.83, 28.48], [1.65, 4.8, 30.15], [1.66, 6.66, 6.99], [0.0, 7.61, 8.65], [1.65, 6.66, 10.31], [6.6, 7.62, 13.63], [1.65, 6.67, 15.29], [6.6, 7.62, 16.96], [1.65, 6.67, 20.17], [6.6, 7.62, 21.84], [1.65, 6.67, 23.5], [6.59, 7.67, 26.81], [1.61, 6.72, 28.49], [6.58, 7.66, 30.18], [0.01, 3.8, 6.99], [4.95, 4.76, 8.65], [0.0, 3.8, 10.31], [4.95, 4.76, 13.63], [6.6, 3.81, 15.29], [4.95, 4.76, 16.96], [6.6, 3.81, 20.17], [4.95, 4.76, 21.84], [6.6, 3.81, 23.5], [4.94, 4.8, 26.82], [6.59, 3.85, 28.49], [4.94, 4.8, 30.12], [4.96, 6.66, 6.99], [3.3, 7.61, 8.65], [4.95, 6.66, 10.31], [3.3, 7.62, 13.63], [4.95, 6.67, 15.29], [3.3, 7.62, 16.96], [4.95, 6.67, 20.17], [3.3, 7.62, 21.84], [4.95, 6.67, 23.5], [3.28, 7.66, 26.83], [4.95, 6.72, 28.47], [3.28, 7.67, 30.12], [3.31, 9.52, 6.99], [1.65, 10.47, 8.65], [3.3, 9.52, 10.31], [1.65, 10.48, 13.63], [3.3, 9.52, 15.29], [1.65, 10.48, 16.96], [3.3, 9.52, 20.17], [1.65, 10.48, 21.84], [3.3, 9.52, 23.5], [1.63, 10.5, 26.81], [3.26, 9.58, 28.49], [1.63, 10.53, 30.18], [0.01, 9.52, 6.99], [4.95, 10.47, 8.65], [0.0, 9.52, 10.31], [4.95, 10.48, 13.63], [6.6, 9.52, 15.29], [4.95, 10.48, 16.96], [6.6, 9.52, 20.17], [4.95, 10.48, 21.84], [6.6, 9.52, 23.5], [4.94, 10.51, 26.84], [0.0, 9.55, 28.5], [4.93, 10.51, 30.13], [4.84, 8.71, 56.88], [1.24, 8.78, 56.94], [2.3, 6.1, 57.01], [0.19, 0.04, 56.72], [4.79, 10.66, 55.69], [1.21, 5.06, 55.52], [6.1, 3.98, 54.7], [2.77, 9.67, 54.6], [4.23, 1.08, 54.39], [4.36, 6.83, 54.35], [0.8, 6.97, 54.41], [1.18, 1.24, 54.21], [2.66, 4.18, 54.12], [6.1, 9.91, 54.02], [4.47, 3.06, 53.07], [1.19, 8.81, 52.94], [6.16, 2.03, 51.78], [2.85, 7.69, 51.79], [4.76, 5.0, 51.69], [4.5, 10.7, 51.57], [1.49, 10.7, 51.6], [1.17, 4.99, 51.55], [2.86, 2.27, 51.5], [6.16, 7.99, 51.5], [4.49, 6.88, 50.27], [1.19, 1.17, 50.27], [6.14, 0.06, 49.02], [2.84, 5.78, 49.02], [4.24, 8.78, 48.9], [4.49, 3.07, 48.9], [0.94, 3.07, 48.9], [1.19, 8.78, 48.9], [2.84, 0.36, 48.78], [6.13, 6.08, 48.78], [4.49, 10.69, 47.54], [1.2, 4.98, 47.54], [6.15, 9.6, 46.29], [2.85, 3.88, 46.29], [4.75, 1.18, 46.18], [4.51, 6.88, 46.17], [1.45, 6.89, 46.18], [1.21, 1.17, 46.17], [2.86, 9.89, 46.05], [6.16, 4.18, 46.05], [4.49, 3.07, 44.81], [1.19, 8.79, 44.81], [6.14, 7.68, 43.57], [2.84, 1.96, 43.57], [4.24, 4.97, 43.44], [4.49, 10.69, 43.45], [0.94, 10.68, 43.44], [1.19, 4.97, 43.45], [2.84, 7.98, 43.33], [6.13, 2.27, 43.33], [4.49, 6.88, 42.09], [1.2, 1.17, 42.09], [6.15, 5.79, 40.84], [2.85, 0.07, 40.84], [4.75, 8.8, 40.73], [4.51, 3.07, 40.72], [1.45, 3.08, 40.73], [1.21, 8.79, 40.72], [2.86, 6.08, 40.6], [6.16, 0.37, 40.6], [4.49, 10.69, 39.36], [1.19, 4.98, 39.36], [6.08, 3.92, 38.18], [2.79, 9.65, 38.13], [4.25, 1.16, 38.02], [4.5, 6.88, 38.1], [0.94, 6.87, 37.9], [1.2, 1.16, 38.05], [2.79, 4.13, 37.86], [6.09, 9.81, 37.8], [4.48, 3.06, 36.74], [1.22, 8.82, 36.53], [6.2, 2.04, 35.54], [3.06, 7.75, 35.52], [4.79, 4.98, 35.33], [4.54, 10.65, 35.35], [1.45, 10.81, 35.21], [1.28, 5.04, 35.34], [2.91, 2.16, 35.11], [6.24, 7.89, 34.8], [4.48, 6.84, 34.13], [1.0, 1.24, 33.96], [5.67, 0.41, 32.76], [3.5, 5.87, 32.5], [4.57, 3.13, 32.98], [1.01, 3.2, 32.73]], "relaxed_positions_A": [[1.66, 0.95, 6.99], [0.0, 1.9, 8.65], [1.65, 0.95, 10.31], [6.6, 1.9, 13.63], [1.65, 0.95, 15.29], [6.6, 1.9, 16.96], [1.65, 0.95, 20.17], [6.6, 1.9, 21.84], [1.65, 0.95, 23.5], [6.59, 1.94, 26.8], [1.69, 0.97, 28.41], [0.01, 1.91, 30.11], [4.96, 0.95, 6.99], [3.3, 1.9, 8.65], [4.95, 0.95, 10.31], [3.3, 1.9, 13.63], [4.95, 0.95, 15.29], [3.3, 1.9, 16.96], [4.95, 0.95, 20.17], [3.3, 1.9, 21.84], [4.95, 0.95, 23.5], [3.31, 1.94, 26.73], [4.9, 1.01, 28.45], [3.3, 1.95, 30.18], [3.31, 3.8, 6.99], [1.65, 4.76, 8.65], [3.3, 3.8, 10.31], [1.65, 4.76, 13.63], [3.3, 3.81, 15.29], [1.65, 4.76, 16.96], [3.3, 3.81, 20.17], [1.65, 4.76, 21.84], [3.3, 3.81, 23.5], [1.64, 4.78, 26.8], [3.33, 3.8, 28.45], [1.66, 4.79, 30.11], [1.66, 6.66, 6.99], [0.0, 7.61, 8.65], [1.65, 6.66, 10.31], [6.6, 7.62, 13.63], [1.65, 6.67, 15.29], [6.6, 7.62, 16.96], [1.65, 6.67, 20.17], [6.6, 7.62, 21.84], [1.65, 6.67, 23.5], [6.59, 7.65, 26.77], [1.63, 6.72, 28.45], [6.59, 7.65, 30.13], [0.01, 3.8, 6.99], [4.95, 4.76, 8.65], [0.0, 3.8, 10.31], [4.95, 4.76, 13.63], [6.6, 3.81, 15.29], [4.95, 4.76, 16.96], [6.6, 3.81, 20.17], [4.95, 4.76, 21.84], [6.6, 3.81, 23.5], [4.94, 4.78, 26.76], [6.56, 3.85, 28.46], [4.94, 4.77, 30.15], [4.96, 6.66, 6.99], [3.3, 7.61, 8.65], [4.95, 6.66, 10.31], [3.3, 7.62, 13.63], [4.95, 6.67, 15.29], [3.3, 7.62, 16.96], [4.95, 6.67, 20.17], [3.3, 7.62, 21.84], [4.95, 6.67, 23.5], [3.29, 7.65, 26.78], [4.96, 6.69, 28.43], [3.3, 7.66, 30.09], [3.31, 9.52, 6.99], [1.65, 10.47, 8.65], [3.3, 9.52, 10.31], [1.65, 10.48, 13.63], [3.3, 9.52, 15.29], [1.65, 10.48, 16.96], [3.3, 9.52, 20.17], [1.65, 10.48, 21.84], [3.3, 9.52, 23.5], [1.64, 10.51, 26.76], [3.26, 9.57, 28.44], [1.64, 10.53, 30.13], [0.01, 9.52, 6.99], [4.95, 10.47, 8.65], [0.0, 9.52, 10.31], [4.95, 10.48, 13.63], [6.6, 9.52, 15.29], [4.95, 10.48, 16.96], [6.6, 9.52, 20.17], [4.95, 10.48, 21.84], [6.6, 9.52, 23.5], [4.94, 10.52, 26.79], [0.02, 9.55, 28.45], [4.94, 10.5, 30.09], [4.84, 8.71, 56.87], [1.23, 8.78, 56.93], [2.3, 6.1, 57.0], [0.19, 0.04, 56.7], [4.79, 10.66, 55.68], [1.2, 5.06, 55.51], [6.1, 3.98, 54.69], [2.77, 9.67, 54.59], [4.23, 1.08, 54.38], [4.35, 6.83, 54.34], [0.8, 6.97, 54.4], [1.18, 1.24, 54.2], [2.66, 4.18, 54.11], [6.1, 9.91, 54.01], [4.47, 3.06, 53.06], [1.19, 8.81, 52.93], [6.16, 2.03, 51.77], [2.85, 7.69, 51.78], [4.76, 4.99, 51.68], [4.5, 10.7, 51.56], [1.49, 10.7, 51.59], [1.17, 4.99, 51.54], [2.86, 2.27, 51.49], [6.16, 7.99, 51.49], [4.49, 6.88, 50.26], [1.19, 1.17, 50.26], [6.13, 0.06, 49.01], [2.84, 5.77, 49.01], [4.24, 8.78, 48.89], [4.49, 3.07, 48.89], [0.94, 3.06, 48.89], [1.19, 8.78, 48.89], [2.83, 0.36, 48.77], [6.13, 6.07, 48.77], [4.49, 10.69, 47.53], [1.19, 4.98, 47.53], [6.15, 9.6, 46.28], [2.85, 3.88, 46.28], [4.75, 1.18, 46.17], [4.51, 6.88, 46.16], [1.45, 6.89, 46.17], [1.21, 1.17, 46.16], [2.86, 9.89, 46.04], [6.16, 4.18, 46.04], [4.49, 3.07, 44.8], [1.19, 8.79, 44.8], [6.13, 7.68, 43.56], [2.84, 1.96, 43.56], [4.24, 4.97, 43.43], [4.49, 10.69, 43.44], [0.94, 10.68, 43.43], [1.19, 4.97, 43.44], [2.83, 7.98, 43.32], [6.13, 2.26, 43.32], [4.49, 6.88, 42.08], [1.19, 1.16, 42.08], [6.15, 5.78, 40.83], [2.85, 0.07, 40.83], [4.75, 8.79, 40.72], [4.51, 3.07, 40.71], [1.45, 3.08, 40.72], [1.21, 8.79, 40.71], [2.86, 6.08, 40.59], [6.16, 0.36, 40.59], [4.49, 10.69, 39.35], [1.19, 4.97, 39.35], [6.07, 3.92, 38.19], [2.79, 9.64, 38.13], [4.26, 1.16, 38.01], [4.51, 6.88, 38.08], [0.96, 6.87, 37.91], [1.2, 1.16, 38.02], [2.8, 4.13, 37.85], [6.09, 9.79, 37.82], [4.49, 3.06, 36.7], [1.21, 8.82, 36.52], [6.2, 2.05, 35.53], [3.07, 7.76, 35.52], [4.81, 4.98, 35.31], [4.53, 10.66, 35.37], [1.42, 10.82, 35.26], [1.34, 5.06, 35.27], [2.9, 2.15, 35.08], [6.24, 7.88, 34.86], [4.49, 6.84, 34.13], [0.97, 1.25, 33.95], [5.65, 0.38, 32.82], [3.4, 5.88, 32.58], [4.53, 3.12, 32.87], [0.97, 3.21, 32.74]], "largest_force_eV_per_A": 0.029}, "notes_on_the_results": {"warnings": ["Ca₃GeO's bare levels, and so the dipole, are those of its partly filled plane, and may be far from a real surface's. So may the line-up, where the crystals hardly bond.", "In r²SCAN's narrower gaps the two crystals' bands overlap, so charge that passes between them may make the offsets too small."]}, "run_times": ["structure search with the learned potential PET-MAD and D3 (186 atoms): 491 s on 16 vCPUs (AMD EPYC).", "r²SCAN+rVV10 potentials and edges of a bulk crystal in our DFT code, 2 runs (6 to 10 atoms): 6 to 11 s each on 16 vCPUs (AMD EPYC).", "HSE06 band edges of a bulk crystal in our DFT code, 2 runs (6 to 10 atoms): 8 to 15 s each on 16 vCPUs (AMD EPYC).", "r²SCAN+rVV10 relaxation of a slab in our DFT code, 5 runs (90 to 186 atoms): 144 to 2,543 s each on 16 vCPUs (AMD EPYC).", "r²SCAN+rVV10 single point of a slab in our DFT code, 5 runs (90 to 186 atoms): 89 to 793 s each on 16 vCPUs (AMD EPYC)."]}